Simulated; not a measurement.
{"material": "Fdd2 Sr₃P₄(010) on P2₁/c Pb₂O₃(10-2)", "family": "junctions of semiconductors and insulators", "design": {"substrate": "Pb2O3", "film": "Sr3P4", "fit": 1}, "method": "One abrupt interface between two stoichiometric slabs in vacuum, at 0 K, with the film strained to the substrate. Indices are on the axes of each space group's standard setting. Each crystal was relaxed beforehand in r²SCAN+rVV10 in VASP. The learned potential PET-MAD ranked its faces and endings, and with D3 chose the arrangement, and but for magnetic metals and some other magnets set the film's thinning and inner displacements and each slab's far face, which DFT holds as they are. r²SCAN+rVV10 in our DFT code (PAW, 480 eV, dipole correction) relaxed up to 6 Å on each side of the interface, and the same atoms of each slab alone, for up to three pairs of endings. The values are those of the pair with the highest work of separation less the cost of its two cuts, which is the potential's less what the bare slabs gain in DFT. Band edges are those of the unstrained bulk crystals in HSE06, plus any spin–orbit shift from r²SCAN in VASP, lined up by the atoms' potentials in each slab's middle, and followed to the interface along any field there.", "check_against_measurements": {"summary": "The valence offsets were compared with published measurements on 103 pairs, whatever face was measured, and the conduction offsets on 40, many of them derived from measured gaps. They were 0.91 and 0.93 eV off (root mean square). Half of the valence offsets were within 0.38 eV, but 19 missed by over 1 eV, and the worst by 3.9 eV. Sorted afterwards, those with a face that is said to be made neutral by a partly filled plane, or with a warning of a field, did no better than predicting no change, and those with a gap of over 6 eV were about 1.2 eV off. The work and the dipole are unchecked. About a fifth of the library was added after this comparison: most of its magnets, ordered alloys and semimetals, every crystal of over 24 atoms, and those with Pr, Nd or a noble gas.", "properties": {"valence offset": {"bar": "missed, with a mean error in a change of 0.92 eV, against a bar of 0.35 and 1.76 for predicting no change", "least_change_taken_as_resolved": "0.95 eV"}, "conduction offset": {"bar": "missed, with a mean error in a change of 0.70 eV, against a bar of 0.35 and 1.42 for predicting no change", "least_change_taken_as_resolved": "0.95 eV"}}}, "known_limit": "Our DFT code often warns that a k-mesh, which is shifted off Γ, lacks the crystal's symmetry. For 107 bulk crystals with that warning, the HSE06 gaps were within 0.1 eV of VASP's. Its effect on the slabs is untested.", "warnings": ["Nothing tests how far the two crystals would react in time, or whether this interface could be grown. Other faces, endings or oxygen contents can give very different values."], "caution": "Some of these results are doubtful; see the notes after them.", "substrate": {"formula": "Pb2O3", "space_group": "P2_1/c", "lattice_lengths_A": [7.562, 5.659, 7.824], "face": "(10-2)", "cells_in_the_ending": 1, "outer_planes_before_relaxing": "Pb₂O₂, Pb₂O₄ at 0.8 Å, Pb₂O₄ at 1.9 Å, Pb₂O₂ at 2.6 Å", "on_the_relaxed_bare_face": "each element's outermost atom lies at a depth of 0.0 Å for O and 0.0 Å for Pb", "hse06_gap_eV": 1.99, "r2scan_rvv10_gap_without_spin_orbit_coupling_eV": 1.41, "spin_orbit_coupling_included": true, "bare_ionisation_energy_eV": 6.11, "bare_electron_affinity_eV": 4.12}, "film": {"formula": "Sr3P4", "space_group": "Fdd2", "lattice_lengths_A": [14.271, 17.356, 5.837], "face": "(010)", "cells_in_the_ending": 1, "outer_planes_before_relaxing": "SrP, SrP₂ at 1.4 Å, SrP at 2.8 Å", "on_the_relaxed_bare_face": "each element's outermost atom lies at a depth of 0.0 Å for Sr and 0.1 Å for P", "note": "The lattice lengths are the unstrained crystal's, and the bare levels the strained film's.", "hse06_gap_eV": 1.5, "r2scan_rvv10_gap_without_spin_orbit_coupling_eV": 1.08, "spin_orbit_coupling_included": true, "bare_ionisation_energy_eV": 3.63, "bare_electron_affinity_eV": 2.13}, "fit": "2 cells of Sr₃P₄(010) on 1 of Pb₂O₃(10-2), with [001] along [010], in 79.5 Å² and 204 atoms; the film is strained by −1.6% and −3.1% in the plane and +1.7% along its normal", "values": {"valence_offset_eV": 0.7, "conduction_offset_eV": 0.22, "work_of_separation_J_per_m2": 1.75, "shortest_distance_across_A": 1.57, "interface_dipole_eV": -1.77, "alignment": "staggered (type II), with the lower conduction edge in Pb₂O₃ and the higher valence edge in Sr₃P₄"}, "standard_errors": {}, "definitions": {"valence_offset_eV": "The film's valence edge less the substrate's.", "conduction_offset_eV": "The film's conduction edge less the substrate's.", "work_of_separation_J_per_m2": "The energy to part the interface into two relaxed slabs, with the film still strained.", "shortest_distance_across_A": "The shortest distance between an atom of the substrate and one of the film.", "interface_dipole_eV": "How far joining raises the film's levels against the substrate's, from where a common vacuum level puts them."}, "search": ["the learned potential PET-MAD, with D3's dispersion, relaxed 32 placings, and has a work of separation of 1.78 J/m² for this one", "Pb₂O₃ ends, before relaxing and in one cell of its face, in Pb₂O₂, Pb₂O₄ at 0.8 Å, Pb₂O₄ at 1.9 Å, Pb₂O₂ at 2.6 Å", "Sr₃P₄ ends, before relaxing and in one cell of its face, in SrP, SrP₂ at 1.4 Å, SrP at 2.8 Å"], "other_endings": [], "bonding": "shortest distance across 1.57 Å (P–O, the film's atom first); contacts within 1.17 times their covalent radii and 0.7 Å of both atoms' shortest: P–O 2.5 per nm² at 1.57–1.59 Å, Sr–O 5.0 per nm² at 2.36–2.44 Å", "structure": {"cell_A": [[5.659, 0.0, 0.0], [0.0, 14.047, 0.0], [0.0, 0.0, 64.0]], "symbols": "O O Pb Pb O O Pb Pb O O O O Pb Pb O O Pb Pb O O O O Pb Pb O O Pb Pb O O O O Pb Pb O O Pb Pb O O O O Pb Pb O O Pb Pb O O O O Pb Pb O O Pb Pb O O O O Pb Pb O O Pb Pb O O O O Pb Pb O O Pb Pb O O O O Pb Pb O O Pb Pb O O O O Pb Pb O O Pb Pb O O O O Pb Pb O O Pb Pb O O O O Pb Pb O O Pb Pb O O Sr P P Sr P P Sr Sr P P Sr P P Sr Sr P P Sr P P Sr Sr P P Sr P P Sr Sr P P Sr P P Sr Sr P P Sr P P Sr Sr P P Sr P P Sr Sr P P Sr P P Sr Sr P P Sr P P Sr Sr P P Sr P P Sr Sr P P Sr P P Sr Sr P P Sr P P Sr", "substrate_atoms": 120, "positions_from_the_learned_potential_A": [[2.27, 9.86, 7.64], [0.56, 2.83, 7.65], [1.36, 12.48, 7.65], [1.47, 5.46, 7.66], [3.52, 12.43, 8.29], [4.97, 5.41, 8.29], [4.4, 3.39, 8.53], [4.09, 10.41, 8.53], [5.06, 8.5, 8.54], [3.43, 1.47, 8.54], [0.34, 11.11, 9.26], [2.49, 4.09, 9.26], [1.53, 2.01, 9.4], [1.3, 9.03, 9.4], [2.02, 7.03, 9.31], [0.81, 0.0, 9.32], [4.2, 6.82, 10.01], [4.28, 13.84, 10.0], [3.08, 9.96, 10.38], [5.4, 2.93, 10.38], [2.45, 1.87, 11.42], [0.38, 8.89, 11.42], [1.36, 5.01, 11.62], [1.46, 12.04, 11.62], [3.56, 4.78, 12.23], [4.93, 11.81, 12.23], [4.22, 9.82, 12.26], [4.27, 2.8, 12.26], [5.16, 0.82, 12.48], [3.32, 7.84, 12.48], [0.52, 3.42, 13.17], [2.31, 10.44, 13.17], [1.44, 8.44, 13.38], [1.39, 1.42, 13.38], [2.11, 13.48, 13.45], [0.72, 6.46, 13.45], [4.3, 13.27, 14.07], [4.19, 6.24, 14.07], [3.21, 2.41, 14.16], [5.28, 9.43, 14.16], [2.45, 8.33, 15.34], [0.38, 1.31, 15.34], [1.36, 11.52, 15.43], [1.47, 4.49, 15.43], [3.55, 11.3, 16.06], [4.94, 4.28, 16.06], [4.22, 2.29, 16.13], [4.27, 9.32, 16.13], [5.14, 7.32, 16.33], [3.35, 0.29, 16.33], [0.52, 9.91, 17.05], [2.31, 2.89, 17.05], [1.44, 0.89, 17.25], [1.39, 7.91, 17.25], [2.11, 5.93, 17.33], [0.72, 12.95, 17.33], [4.3, 5.71, 17.95], [4.19, 12.74, 17.95], [3.21, 8.9, 18.04], [5.28, 1.88, 18.04], [2.45, 0.78, 19.22], [0.38, 7.8, 19.22], [1.36, 3.96, 19.31], [1.47, 10.99, 19.31], [3.55, 3.75, 19.93], [4.94, 10.77, 19.93], [4.22, 8.79, 20.0], [4.27, 1.76, 20.0], [5.14, 13.81, 20.21], [3.35, 6.79, 20.21], [0.52, 2.36, 20.92], [2.31, 9.38, 20.92], [1.44, 7.38, 21.13], [1.39, 0.36, 21.13], [2.11, 12.42, 21.2], [0.72, 5.4, 21.2], [4.3, 12.2, 21.82], [4.19, 5.18, 21.82], [3.21, 1.35, 21.91], [5.28, 8.37, 21.91], [2.45, 7.27, 23.1], [0.38, 0.25, 23.1], [1.36, 10.46, 23.19], [1.47, 3.43, 23.19], [3.55, 10.24, 23.81], [4.94, 3.22, 23.81], [4.22, 1.23, 23.88], [4.27, 8.26, 23.88], [5.14, 6.26, 24.09], [3.35, 13.28, 24.09], [0.47, 8.84, 24.89], [2.38, 1.81, 24.92], [1.46, 13.89, 25.0], [1.38, 6.87, 25.01], [2.09, 4.91, 25.09], [0.74, 11.93, 25.08], [4.29, 4.64, 25.59], [4.2, 11.64, 25.59], [3.19, 7.89, 25.81], [5.32, 0.9, 25.81], [2.48, 13.68, 27.07], [0.29, 6.66, 27.1], [1.22, 2.88, 27.23], [1.6, 9.96, 27.09], [3.28, 2.47, 28.12], [5.07, 9.69, 27.82], [4.17, 7.71, 27.72], [4.29, 0.62, 27.64], [5.19, 12.7, 28.1], [3.3, 5.69, 28.09], [0.34, 1.27, 28.69], [2.33, 8.32, 28.58], [1.29, 6.26, 29.06], [1.55, 13.27, 29.09], [2.44, 11.04, 29.15], [0.37, 4.01, 29.26], [4.63, 11.1, 29.47], [3.84, 4.13, 29.54], [4.37, 0.35, 31.28], [4.64, 8.06, 30.28], [1.66, 5.39, 56.36], [4.51, 4.28, 56.34], [3.19, 3.13, 55.0], [0.34, 2.13, 54.79], [3.19, 0.87, 55.09], [4.54, 13.81, 53.66], [1.72, 12.6, 53.52], [3.18, 2.03, 52.04], [0.32, 3.29, 51.9], [4.57, 4.4, 50.58], [1.75, 5.54, 50.57], [1.75, 13.7, 50.55], [3.14, 0.76, 49.22], [0.34, 2.01, 49.11], [4.59, 5.52, 47.61], [1.73, 4.27, 47.51], [0.34, 3.18, 46.17], [3.17, 2.03, 46.15], [0.33, 0.9, 46.13], [1.73, 13.84, 44.81], [4.59, 12.59, 44.7], [0.34, 2.05, 43.2], [3.14, 3.3, 43.08], [1.74, 4.4, 41.76], [4.57, 5.54, 41.75], [4.58, 13.7, 41.73], [0.31, 0.76, 40.4], [3.17, 2.01, 40.28], [1.76, 5.52, 38.79], [4.56, 4.27, 38.68], [3.17, 3.18, 37.35], [0.34, 2.03, 37.33], [3.16, 0.9, 37.31], [4.57, 13.83, 36.01], [1.78, 12.56, 35.86], [3.15, 2.13, 34.43], [0.32, 3.3, 34.21], [4.54, 4.35, 32.92], [1.66, 5.64, 32.93], [1.83, 13.78, 33.07], [2.87, 0.86, 31.57], [0.36, 2.18, 30.93], [4.49, 12.41, 56.36], [1.68, 11.31, 56.34], [0.36, 10.16, 55.0], [3.17, 9.15, 54.79], [0.36, 7.89, 55.09], [1.71, 6.79, 53.66], [4.55, 5.58, 53.52], [0.35, 9.05, 52.04], [3.15, 10.32, 51.9], [1.74, 11.42, 50.58], [4.57, 12.57, 50.57], [4.58, 6.68, 50.55], [0.31, 7.78, 49.22], [3.17, 9.03, 49.11], [1.76, 12.55, 47.61], [4.56, 11.29, 47.51], [3.17, 10.2, 46.17], [0.34, 9.06, 46.15], [3.16, 7.92, 46.13], [4.56, 6.82, 44.81], [1.76, 5.56, 44.7], [3.17, 9.07, 43.2], [0.31, 10.32, 43.08], [4.57, 11.42, 41.76], [1.75, 12.57, 41.75], [1.75, 6.68, 41.73], [3.14, 7.78, 40.4], [0.34, 9.03, 40.28], [4.59, 12.55, 38.79], [1.73, 11.29, 38.68], [0.34, 10.2, 37.35], [3.17, 9.06, 37.33], [0.33, 7.92, 37.31], [1.72, 6.83, 35.98], [4.58, 5.55, 35.86], [0.26, 9.16, 34.36], [3.09, 10.3, 34.13], [1.73, 11.51, 32.9], [4.63, 12.7, 32.98], [4.44, 6.68, 33.04], [5.5, 7.86, 31.63], [2.48, 9.22, 30.84]], "relaxed_positions_A": [[2.27, 9.86, 7.64], [0.56, 2.83, 7.65], [1.36, 12.48, 7.65], [1.47, 5.46, 7.66], [3.52, 12.43, 8.29], [4.97, 5.41, 8.29], [4.4, 3.39, 8.53], [4.09, 10.41, 8.53], [5.06, 8.5, 8.54], [3.43, 1.47, 8.54], [0.34, 11.11, 9.26], [2.49, 4.09, 9.26], [1.53, 2.01, 9.4], [1.3, 9.03, 9.4], [2.02, 7.03, 9.31], [0.81, 0.0, 9.32], [4.2, 6.82, 10.01], [4.28, 13.84, 10.0], [3.08, 9.96, 10.38], [5.4, 2.93, 10.38], [2.45, 1.87, 11.42], [0.38, 8.89, 11.42], [1.36, 5.01, 11.62], [1.46, 12.04, 11.62], [3.56, 4.78, 12.23], [4.93, 11.81, 12.23], [4.22, 9.82, 12.26], [4.27, 2.8, 12.26], [5.16, 0.82, 12.48], [3.32, 7.84, 12.48], [0.52, 3.42, 13.17], [2.31, 10.44, 13.17], [1.44, 8.44, 13.38], [1.39, 1.42, 13.38], [2.11, 13.48, 13.45], [0.72, 6.46, 13.45], [4.3, 13.27, 14.07], [4.19, 6.24, 14.07], [3.21, 2.41, 14.16], [5.28, 9.43, 14.16], [2.45, 8.33, 15.34], [0.38, 1.31, 15.34], [1.36, 11.52, 15.43], [1.47, 4.49, 15.43], [3.55, 11.3, 16.06], [4.94, 4.28, 16.06], [4.22, 2.29, 16.13], [4.27, 9.32, 16.13], [5.14, 7.32, 16.33], [3.35, 0.29, 16.33], [0.52, 9.91, 17.05], [2.31, 2.89, 17.05], [1.44, 0.89, 17.25], [1.39, 7.91, 17.25], [2.11, 5.93, 17.33], [0.72, 12.95, 17.33], [4.3, 5.71, 17.95], [4.19, 12.74, 17.95], [3.21, 8.9, 18.04], [5.28, 1.88, 18.04], [2.45, 0.78, 19.22], [0.38, 7.8, 19.22], [1.36, 3.96, 19.31], [1.47, 10.99, 19.31], [3.55, 3.75, 19.93], [4.94, 10.77, 19.93], [4.22, 8.79, 20.0], [4.27, 1.76, 20.0], [5.14, 13.81, 20.21], [3.35, 6.79, 20.21], [0.52, 2.36, 20.92], [2.31, 9.38, 20.92], [1.44, 7.38, 21.13], [1.39, 0.36, 21.13], [2.11, 12.42, 21.2], [0.72, 5.4, 21.2], [4.3, 12.2, 21.82], [4.19, 5.18, 21.82], [3.21, 1.35, 21.91], [5.28, 8.37, 21.91], [2.45, 7.27, 23.1], [0.38, 0.25, 23.1], [1.36, 10.46, 23.19], [1.47, 3.43, 23.19], [3.55, 10.24, 23.81], [4.94, 3.22, 23.81], [4.22, 1.23, 23.88], [4.27, 8.26, 23.88], [5.14, 6.26, 24.09], [3.35, 13.28, 24.09], [0.49, 8.86, 24.83], [2.37, 1.82, 24.89], [1.47, 13.91, 25.01], [1.4, 6.84, 25.04], [2.18, 4.88, 24.88], [0.7, 11.96, 25.02], [4.3, 4.68, 25.62], [4.2, 11.62, 25.65], [3.2, 7.86, 25.77], [5.31, 0.92, 25.78], [2.51, 13.69, 27.02], [0.36, 6.34, 26.85], [1.26, 3.11, 27.29], [1.54, 9.99, 27.03], [3.16, 2.33, 28.39], [5.01, 9.94, 27.71], [4.15, 7.73, 27.82], [4.29, 0.7, 27.61], [5.18, 12.83, 28.13], [2.89, 5.27, 27.99], [0.35, 1.35, 28.64], [2.0, 8.36, 28.5], [1.12, 6.27, 28.91], [1.55, 13.37, 29.03], [2.41, 11.16, 29.09], [0.18, 4.03, 29.29], [4.59, 11.16, 29.43], [3.67, 4.12, 29.64], [4.33, 0.42, 31.46], [4.33, 8.32, 30.64], [1.71, 5.27, 56.46], [4.56, 4.16, 56.44], [3.24, 3.02, 55.1], [0.39, 2.01, 54.89], [3.24, 0.75, 55.19], [4.59, 13.69, 53.76], [1.77, 12.48, 53.62], [3.23, 1.91, 52.14], [0.37, 3.18, 52.0], [4.62, 4.28, 50.69], [1.8, 5.43, 50.67], [1.8, 13.58, 50.65], [3.19, 0.64, 49.32], [0.39, 1.89, 49.21], [4.64, 5.4, 47.71], [1.78, 4.15, 47.61], [0.39, 3.06, 46.27], [3.22, 1.91, 46.25], [0.38, 0.78, 46.24], [1.78, 13.72, 44.92], [4.64, 12.47, 44.8], [0.39, 1.93, 43.3], [3.19, 3.18, 43.19], [1.79, 4.28, 41.86], [4.63, 5.43, 41.85], [4.63, 13.58, 41.83], [0.36, 0.64, 40.5], [3.22, 1.89, 40.39], [1.81, 5.4, 38.89], [4.61, 4.15, 38.78], [3.22, 3.06, 37.45], [0.39, 1.91, 37.43], [3.21, 0.78, 37.41], [4.62, 13.72, 36.1], [1.83, 12.45, 35.99], [3.24, 1.99, 34.52], [0.39, 3.18, 34.23], [4.58, 4.22, 33.01], [1.64, 5.54, 32.81], [1.84, 13.67, 33.19], [2.78, 0.73, 31.62], [0.34, 2.19, 30.89], [4.54, 12.29, 56.46], [1.73, 11.19, 56.44], [0.41, 10.04, 55.1], [3.22, 9.04, 54.89], [0.41, 7.77, 55.19], [1.76, 6.67, 53.76], [4.6, 5.46, 53.62], [0.4, 8.93, 52.14], [3.2, 10.2, 52.0], [1.79, 11.3, 50.69], [4.63, 12.45, 50.67], [4.63, 6.56, 50.65], [0.36, 7.66, 49.32], [3.22, 8.91, 49.21], [1.81, 12.43, 47.71], [4.61, 11.18, 47.61], [3.22, 10.08, 46.27], [0.39, 8.94, 46.25], [3.21, 7.8, 46.24], [4.61, 6.7, 44.92], [1.81, 5.45, 44.8], [3.22, 8.96, 43.3], [0.36, 10.21, 43.19], [4.62, 11.3, 41.86], [1.8, 12.45, 41.85], [1.8, 6.56, 41.83], [3.19, 7.66, 40.5], [0.39, 8.91, 40.39], [4.64, 12.43, 38.89], [1.78, 11.18, 38.78], [0.39, 10.08, 37.45], [3.22, 8.94, 37.43], [0.38, 7.8, 37.41], [1.76, 6.69, 36.07], [4.63, 5.43, 35.97], [0.38, 9.05, 34.53], [3.17, 10.21, 34.27], [1.79, 11.37, 33.03], [4.68, 12.55, 32.97], [4.41, 6.6, 33.2], [5.3, 7.89, 31.8], [2.11, 9.35, 30.65]], "largest_force_eV_per_A": 0.067}, "notes_on_the_results": {"warnings": ["The joined cell has next to no gap in r²SCAN, so the offsets depend on how the states there are filled.", "The joined cell has rearranged, moving an atom of O in Pb₂O₃ by 2.1 Å and an atom of Sr in Sr₃P₄ by 1.5 Å, and another search could end elsewhere.", "The crystals have begun to react or mix, and the values include that. These atoms have lost at least half of their shortest bonds to their own crystal, and are bonded to the other: 2 O of Pb₂O₃ (from Pb to P)."]}, "run_times": ["structure search with the learned potential PET-MAD and D3 (204 atoms): 597 s on 16 vCPUs (AMD EPYC).", "r²SCAN+rVV10 potentials and edges of a bulk crystal in our DFT code, 2 runs (14 to 20 atoms): 8 to 25 s each on 16 vCPUs (AMD EPYC, Intel Xeon).", "HSE06 band edges of a bulk crystal in our DFT code (20 atoms): 13 s on 60 vCPUs (AMD EPYC).", "HSE06 band edges of a bulk crystal in our DFT code (14 atoms): 17 s on 16 vCPUs (AMD EPYC).", "r²SCAN+rVV10 relaxation of a slab in our DFT code, 3 runs (84 to 204 atoms): 127 to 3,268 s each on 16 vCPUs (AMD EPYC, Intel Xeon).", "r²SCAN+rVV10 single point of a slab in our DFT code, 3 runs (84 to 204 atoms): 95 to 449 s each on 16 vCPUs (Intel Xeon)."]}